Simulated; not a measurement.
{"formula": "LiEuBS3", "space_group": "Pnma", "property": "Bader charges", "method": {"name": "r²SCAN, with Bader's analysis of the density", "program": "our DFT code", "known_error": "In our tests on over 100 crystals, our DFT code's and VASP's mean charges of an element differed by 0.01 e in the median, and by about 0.3 e at most, in perchlorates, where our DFT code's match a calculation with all the electrons."}, "notes": ["Sites are numbered by element in the order of the structure's list, and are given only where an element's atoms differ by 0.05 e or more.", "A Bader charge is not an oxidation state: in a salt it's usually smaller, and in an alloy it also counts how the atoms share the space.", "Our own script averages the atoms' charges, and gives any maximum of the density on a bond between two like atoms of a non-metal or metalloid to those atoms.", "The remaining notes are on the crystal's structure and ground state.", "r²SCAN can make the volume of a compound of divalent Eu 5% too small.", "r²SCAN puts europium's filled 4f states too high, so the real gap may be much wider than r²SCAN's.", "r²SCAN can choose the wrong magnetic order, or give one to a crystal that really has none."], "caution": "The crystal's structure or ground state is in some doubt; see the notes after the results.", "values": {"mean_charges_e": {"Li": 0.9, "Eu": 1.55, "B": 1.66, "S": -1.37}, "charges_of_unlike_sites_e": {"S1": -1.4, "S2": -1.35}, "mean_basin_volumes_Å3": {"Li": 3.6, "Eu": 19.5, "B": 4.5, "S": 29.4}}, "structure": {"cell": {"a": 7.407, "b": 9.043, "c": 6.922}, "sites": [["Li", "4a", 0, 0, 0], ["Eu", "4c", 0.1427, 0.25, 0.4685], ["B", "4c", 0.2168, 0.25, 0.0398], ["S", "4c", 0.0231, 0.25, 0.8745], ["S", "8d", 0.1912, 0.5778, 0.6364]], "relaxed_in": "r²SCAN", "starting_structure": "a guess, made by putting other elements into another crystal's structure, and relaxing or resizing it with learned potentials"}, "ground_state": {"method": "r²SCAN", "program": "our DFT code", "energy_above_hull_meV_per_atom": 13, "magnetic_order": "ferromagnetic"}, "notes_on_the_results": {"notes": ["The remaining notes are on the crystal's structure and ground state.", "Learned potentials relaxed some other structures of this formula and put them higher, and DFT didn't calculate them, so one may still be lower."]}, "run_times": {"this_property": ["Our DFT code, r²SCAN single point with Bader charges (24 atoms, 96 k-points, spin-polarised): 24 s on 16 vCPUs (AMD EPYC)."]}}